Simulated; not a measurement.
{"series": "Thermal ALD on Al₃Sc(111) from ScCp2Cl", "what_changes": "the co-reactant", "about": "These values are gathered from the members' own records, and the series may have further members that aren't given here. A pair of members is compared in the methods that have both. The methods disagree on it if two put it in opposite orders, each by more than any stated margin, and it's otherwise too close to tell if one is within that margin. Signs are counted likewise. A percentage is null where the mean size is within the margin. Agreement between methods doesn't show that they're right.", "quantities": [{"quantity": "the width of the film's window of self-limited growth up to 400 °C, in K (25 for each temperature in it)", "methods_and_checks": ["Our own mean-field simulations of thermal ALD on one face of the film, every 25 °C from 50 to 650 °C, with rate constants from plane-wave DFT: rev-vdW-DF2's structures and vibrations, and each functional's single points. Doses are 10 Pa of the precursor for 2 s and 100 Pa of each co-reactant for 10 s. optB88-vdW is close kin to rev-vdW-DF2, and RPBE has no dispersion, which can give a molecule a false barrier to landing. The model has only the film's own surface and buries free carbon only where a quantity says so, so it can miss the decomposition that ends a real window. It assumes that by-products never return, so that an uphill cycle can run, that a dose of Si or B limits itself, and that just one layer of a compound film can react in a cycle, and mixes freely. It also assumes that H and a co-reactant's own species don't crowd the precursor's, though in DFT's layers they do. Many windows rest on that, so a note gives rev-vdW-DF2's value with shared crowding where it differs. Each cycle has its own list of steps, whose choice can change a carbon-bearing precursor's growth hundreds of times, and decide whether there is any. A full layer can jam, since a step's products need their whole size in it, which can give a false lack of growth. Growth can be very sensitive to those sizes: making one residue 7% smaller cut one cycle's a hundredfold, and giving fragments that differ only in H their own sizes, in place of one, moved some onsets by over 200 K, in several functionals alike. Growth counts as the film's where it's near its composition, the precursor doesn't go on depositing with its residues, and no one foreign solid stays favoured, with over one atom a nm² of its foreign elements on the face, through all the doses (in unlimited growth, the precursor's) of the last cycle, or of most of the last ones where they swing. One usually is after some dose, so a real film may be impure. Growth doesn't count as self-limited where a longer dose of the precursor, or of a co-reactant with Al or Zn, was found to raise the deposit steeply, to several layers. All four functionals put every checked deposition from a halide, a carbonyl or RuO4 too far uphill, by about half of its enthalpy's mean size, so a lack of growth, or etching, may be false even where they agree. This model missed our pass mark against published processes (70% of each outcome right, and temperatures within 50 K, better than guessing their median and 75% in order). So did an earlier version, whose cases guided its changes. It ran at its own doses, on flat faces, and is fitted to no case, but wasn't built blind to any. Growth counted, self-limited or not, at any temperature that the paper tried, unless one foreign solid stayed favoured. The figures are rev-vdW-DF2's. Its new cases are too few for a pass. Of 6 processes that grew the metal, it grew it in 3, but all of those are just old cases with one more dose. In 6 that grew an oxide or a nitride, it grew no metal, but nothing else either. For 7 precursors, its temperatures of decomposition were a mean 219 K from the published ones (42% of the absolute temperature; +162 K with its sign), or 120 K (23%; +40 K) if their carbon can become graphite, against 85 K for guessing their median. Many of the published ones are only upper bounds, and one is disputed. On the old cases, which are no test of the changes, it grew the metal in 19 of the 24 that did (RPBE in 4, and rev-vdW-DF2 in 2 if every adsorbate crowds every other), and wrongly in 3 of the 11 that didn't. It was off by 78 K (16%; +58 K) in 18 lowest reported temperatures of growth, against 47 K for guessing, and by 267 K (50%; +255 K) in 8 of decomposition, or 126 K (24%; +37 K) with graphite, against 86 K. Temperatures outside 50 to 650 °C count as those ends, and without graphite 9 of the 15 precursors didn't decompose below 650 °C. Most of the processes that grew the metal burn the ligands of Ru, Rh or Ir, and none confirms the model's growth from a chloride, or of a silicide or an aluminide. The model also missed our pass mark on published processes for Co, Cu, Ni, Pt, W and four nitrides, with no silicide or aluminide among them. They were listed beforehand, but the model was then changed after runs on closely related cycles, and a few weren't calculated. In rev-vdW-DF2 it grew the metal in 13 of 15 that did (7 if every adsorbate crowds every other, and 4 in RPBE), though two of those were only a Cu precursor's own decomposition. The count stayed at 13 until more of nitrogen's steps were added, which made it 14, but that came after these results had been seen, so the gain is no test. It grew the metal in just 2 of 12 more that had been set aside as poorer tests. It grew a conducting nitride in 2 of 10 that did, and only from 450 °C. Of 28 that gave an oxide, another nitride or nothing, it wrongly grew the conductor in 11 (4 with that crowding), and nothing in 14. With O₂ or O₃ as the only co-reactant, all 12 processes of Co, Cu, Ni and W really gave oxides, but it gave the metal in 7. It was off by a mean 122 K (23% of the absolute temperature; +89 K with its sign) in 11 lowest reported temperatures of growth, most of all on the nitrides, against 79 K for guessing their median. In 11 temperatures of decomposition, many only bounds and none on Cu or Ni, it was off by 264 K (51%; +264 K), or 135 K (26%; +84 K) with graphite, against 66 K. Those figures count as 650 °C the 2 that didn't grow below that, and the 7 that didn't decompose (1 with graphite)."], "members": [{"member": "Al(C2H5)3", "note": "The precursor's carbon has no sink in the model's main runs, so any that stays shuts the face, and limits the growth by assumption. A lack of deposition by the precursor alone, or a window's upper end, is therefore no sign that it's stable. In the other limit, if its carbon can also become graphite with no barrier, which may be too easy, the precursor alone first goes on depositing at 350 °C in rev-vdW-DF2. Only bare C atoms and chains become graphite, so any other fragments can jam the face, and delay that by over 100 K.", "rev-vdW-DF2": 0.0, "r²SCAN+rVV10": 0.0, "optB88-vdW": 0.0, "RPBE": 0.0}, {"member": "Al(CH3)2Cl and then H2", "note": "The precursor's carbon has no sink in the model's main runs, so any that stays shuts the face, and limits the growth by assumption. A lack of deposition by the precursor alone, or a window's upper end, is therefore no sign that it's stable. In the other limit, if its carbon can also become graphite with no barrier, which may be too easy, the precursor alone first goes on depositing at 350 °C in rev-vdW-DF2. Only bare C atoms and chains become graphite, so any other fragments can jam the face, and delay that by over 100 K. Up to 400 °C the film is etched as ScCl3 in only some functionals (200 to 400 °C in RPBE), so that may be their error. At 200 °C that gas's vapour pressure is about 1e-9 Pa in rev-vdW-DF2, 1e-12 Pa in r²SCAN+rVV10, 1e-11 Pa in optB88-vdW and 1e4 Pa in RPBE. Near or below the simulated amounts of C*, DFT's layers rebuild the face or react, so their saturation is unsure, and a real face may go on reacting.", "rev-vdW-DF2": 0.0, "r²SCAN+rVV10": 0.0, "optB88-vdW": 0.0, "RPBE": 0.0}, {"member": "Al(CH3)3", "note": "The precursor's carbon has no sink in the model's main runs, so any that stays shuts the face, and limits the growth by assumption. A lack of deposition by the precursor alone, or a window's upper end, is therefore no sign that it's stable. In the other limit, if its carbon can also become graphite with no barrier, which may be too easy, the precursor alone first goes on depositing at 350 °C in rev-vdW-DF2. Only bare C atoms and chains become graphite, so any other fragments can jam the face, and delay that by over 100 K.", "rev-vdW-DF2": 0.0, "r²SCAN+rVV10": 0.0, "optB88-vdW": 0.0, "RPBE": 0.0}, {"member": "Al(CH3)3 and then H2", "note": "The precursor's carbon has no sink in the model's main runs, so any that stays shuts the face, and limits the growth by assumption. A lack of deposition by the precursor alone, or a window's upper end, is therefore no sign that it's stable. In the other limit, if its carbon can also become graphite with no barrier, which may be too easy, the precursor alone first goes on depositing at 350 °C in rev-vdW-DF2. Only bare C atoms and chains become graphite, so any other fragments can jam the face, and delay that by over 100 K. Near or below the simulated amounts of C*, DFT's layers rebuild the face or react, so their saturation is unsure, and a real face may go on reacting.", "rev-vdW-DF2": 0.0, "r²SCAN+rVV10": 0.0, "optB88-vdW": 0.0, "RPBE": 0.0}, {"member": "Al(CH3CH(CH2)CH3)3", "note": "The precursor's carbon has no sink in the model's main runs, so any that stays shuts the face, and limits the growth by assumption. A lack of deposition by the precursor alone, or a window's upper end, is therefore no sign that it's stable. In the other limit, if its carbon can also become graphite with no barrier, which may be too easy, the precursor alone first goes on depositing at 350 °C in rev-vdW-DF2. Only bare C atoms and chains become graphite, so any other fragments can jam the face, and delay that by over 100 K. ", "rev-vdW-DF2": 0.0, "r²SCAN+rVV10": 0.0, "optB88-vdW": 0.0, "RPBE": 0.0}, {"member": "Al(N(CH3)2)3 and then H2", "note": "The precursor's carbon has no sink in the model's main runs, so any that stays shuts the face, and limits the growth by assumption. A lack of deposition by the precursor alone, or a window's upper end, is therefore no sign that it's stable. In the other limit, if its carbon can also become graphite with no barrier, which may be too easy, the precursor alone first goes on depositing at 350 °C in rev-vdW-DF2. Only bare C atoms and chains become graphite, so any other fragments can jam the face, and delay that by over 100 K. Near or below the simulated amounts of N*, DFT's layers rebuild the face or react, so their saturation is unsure, and a real face may go on reacting.", "rev-vdW-DF2": 0.0, "r²SCAN+rVV10": 0.0, "optB88-vdW": 0.0, "RPBE": 0.0}, {"member": "AlCl3 and then H2", "note": "The precursor's carbon has no sink in the model's main runs, so any that stays shuts the face, and limits the growth by assumption. A lack of deposition by the precursor alone, or a window's upper end, is therefore no sign that it's stable. In the other limit, if its carbon can also become graphite with no barrier, which may be too easy, the precursor alone first goes on depositing at 350 °C in rev-vdW-DF2. Only bare C atoms and chains become graphite, so any other fragments can jam the face, and delay that by over 100 K. ScCl3 leaves as fast as its vapour pressure in the model allows at 275 to 300 °C in rev-vdW-DF2; 350 to 375 °C in r²SCAN+rVV10; 325 to 375 °C in optB88-vdW. That rate is an upper bound, and the pressure can be several powers of ten off, so any etching, onset or end of growth there is unsure. In rev-vdW-DF2 at 350 to 400 °C a dose converts or removes nearly all of the main solid in the one layer within reach, so with a deeper reach it might go on. Near or below the simulated amounts of C*, DFT's layers rebuild the face or react, so their saturation is unsure, and a real face may go on reacting.", "rev-vdW-DF2": 0.0, "r²SCAN+rVV10": 0.0, "optB88-vdW": 0.0, "RPBE": 0.0}, {"member": "AlH(CH3)2", "note": "The precursor's carbon has no sink in the model's main runs, so any that stays shuts the face, and limits the growth by assumption. A lack of deposition by the precursor alone, or a window's upper end, is therefore no sign that it's stable. In the other limit, if its carbon can also become graphite with no barrier, which may be too easy, the precursor alone first goes on depositing at 350 °C in rev-vdW-DF2. Only bare C atoms and chains become graphite, so any other fragments can jam the face, and delay that by over 100 K.", "rev-vdW-DF2": 0.0, "r²SCAN+rVV10": 0.0, "optB88-vdW": 0.0, "RPBE": 0.0}, {"member": "AlH3(N(CH3)3)", "note": "The precursor's carbon has no sink in the model's main runs, so any that stays shuts the face, and limits the growth by assumption. A lack of deposition by the precursor alone, or a window's upper end, is therefore no sign that it's stable. In the other limit, if its carbon can also become graphite with no barrier, which may be too easy, the precursor alone first goes on depositing at 350 °C in rev-vdW-DF2. Only bare C atoms and chains become graphite, so any other fragments can jam the face, and delay that by over 100 K. Near or below the simulated amounts of C* and N*, DFT's layers rebuild the face or react, so their saturation is unsure, and a real face may go on reacting.", "rev-vdW-DF2": 0.0, "r²SCAN+rVV10": 0.0, "optB88-vdW": 0.0, "RPBE": 0.0}, {"member": "AlI3 and then H2", "note": "The precursor's carbon has no sink in the model's main runs, so any that stays shuts the face, and limits the growth by assumption. A lack of deposition by the precursor alone, or a window's upper end, is therefore no sign that it's stable. In the other limit, if its carbon can also become graphite with no barrier, which may be too easy, the precursor alone first goes on depositing at 350 °C in rev-vdW-DF2. Only bare C atoms and chains become graphite, so any other fragments can jam the face, and delay that by over 100 K. ScI3 leaves as fast as its vapour pressure in the model allows at 250 to 300 °C in rev-vdW-DF2; 300 to 375 °C in optB88-vdW. That rate is an upper bound, and the pressure can be several powers of ten off, so any etching, onset or end of growth there is unsure. In rev-vdW-DF2 at 325 to 400 °C a dose converts or removes nearly all of the main solid in the one layer within reach, so with a deeper reach it might go on.", "rev-vdW-DF2": 0.0, "r²SCAN+rVV10": 0.0, "optB88-vdW": 0.0, "RPBE": 0.0}], "agreement": {"margin": 25.0, "all methods but RPBE": {"on_each_member's_sign": {"agree": 0, "disagree": 0, "too_close_to_tell": 10}, "on_each_pair's_order": {"agree": 0, "disagree": 0, "too_close_to_tell": 45}}, "all methods": {"on_each_member's_sign": {"agree": 0, "disagree": 0, "too_close_to_tell": 10}, "on_each_pair's_order": {"agree": 0, "disagree": 0, "too_close_to_tell": 45}}, "r²SCAN+rVV10 against rev-vdW-DF2": {"on_each_member's_sign": {"agree": 0, "disagree": 0, "too_close_to_tell": 10}, "on_each_pair's_order": {"agree": 0, "disagree": 0, "too_close_to_tell": 45}, "mean_difference": 0.0, "mean_absolute_difference_as_percent_of_the_mean_size": null, "mean_absolute_difference_in_changes_between_members_as_percent_of_their_mean_size": null}, "optB88-vdW against rev-vdW-DF2": {"on_each_member's_sign": {"agree": 0, "disagree": 0, "too_close_to_tell": 10}, "on_each_pair's_order": {"agree": 0, "disagree": 0, "too_close_to_tell": 45}, "mean_difference": 0.0, "mean_absolute_difference_as_percent_of_the_mean_size": null, "mean_absolute_difference_in_changes_between_members_as_percent_of_their_mean_size": null}, "RPBE against rev-vdW-DF2": {"on_each_member's_sign": {"agree": 0, "disagree": 0, "too_close_to_tell": 10}, "on_each_pair's_order": {"agree": 0, "disagree": 0, "too_close_to_tell": 45}, "mean_difference": 0.0, "mean_absolute_difference_as_percent_of_the_mean_size": null, "mean_absolute_difference_in_changes_between_members_as_percent_of_their_mean_size": null}}}]}